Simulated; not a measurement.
{"subject": "Segregation of F to the Σ11 (332)[1-10] symmetric tilt boundary of Mo (bcc)", "series": ["Guests at the Σ11 (332)[1-10] symmetric tilt boundary of Mo (bcc), in which the guest changes", "F at the grain boundaries of Mo (bcc), in which the boundary changes", "F at the Σ11 (332)[1-10] symmetric tilt boundary of bcc metals, in which the host changes"], "method": "Plane-wave PAW r²SCAN, at a cutoff of 570 eV, with no spin–orbit coupling, zero-point energy or entropy. The periodic cell has 152 sites and one guest for every 0.93 nm² of the boundary, 10.3 Å from its images. Its size is fixed, and its second boundary, whose atoms are held, is 13.0 Å away. The learned potential PET-MAD proposed forms at the boundary from 54 starts. r²SCAN relaxed 10 of those forms, mostly the likeliest to be lowest. The perfect crystal, in a cell of 128 sites, was searched likewise. The starts had the guest both on sites and in holes, and an atom that it replaces goes to the perfect crystal. A guest beside a vacancy wasn't tried, and a large one may lie lower there. Relaxations ran to 0.015 eV/Å, looser than the program's default, on 4 k-points with a Gaussian smearing of 0.25 eV. Each energy is a single point on 24 k-points, at a smearing of 0.15 eV, with a search for lower electronic states, extrapolated to no smearing. In those the program solves a few k-points and interpolates to the rest, which isn't its default, and the search's trials take a coarser mesh. The other cells' meshes are about as dense. The other methods are such single points on r²SCAN's lowest structures, scaled to their own volume of Mo: PBEsol (510 eV, lengths × 0.9932) and RPBE (510 eV, lengths × 1.008). Neighbours are an element's atoms up to 1.25 times as far as its nearest. A segregation energy is a form's energy less that of the guest's lowest form in the perfect crystal, so a negative one means that the boundary binds it. Whether the guest would dissolve or precipitate isn't tested.", "known_errors": "In our tests on 14 cases in metals, twice the area moved the lowest segregation energy by 0.04 eV on average (6% of the mean size, and at most 0.20 eV), and the change in the work of separation by 0.05 eV on average (5% of the mean size, and at most 0.39 eV). Harder searches on other potentials found a form over 0.05 eV lower, in the bulk or at the boundary, in none of 40 random cases, and on the faces in 1 of 40.", "lab_check": "This sort missed its lab check, of segregation energies in metals. Differences between guests' enthalpies in one metal were off by 0.43 eV, or 139% of their measured size. The median of three of our higher-energy boundaries stood for a polycrystal. Ours is the lowest site's energy at 0 K, while a measurement is made hot, and averages over many sites.", "clean_boundary": {"method": "r²SCAN", "crystal": "bcc", "sigma": 11, "disorientation_deg": 50.48, "energy_J_m2": 1.934, "excess_volume_A": 0.22, "work_of_separation_J_m2": 4.58, "roomiest_hole_radius_A": 2.0, "roomiest_hole_radius_in_the_bulk_A": 1.76, "repeat_in_coincidence_cells": 1, "found_by": "A search of 5,443 trials on interatomic potentials, ranked by the learned PET-MAD, varied the grains' slide, the boundary's number of atoms and its repeat, at the crystal's composition. r²SCAN relaxed the lowest candidates, and this is the lowest of those that ended soundly, or the simplest that ties with it. Another form lies within 3% of its energy."}, "in_the_perfect_crystal": [{"form": "in place of Mo", "r²SCAN": {"site_without_the_guest": {"neighbours": "14 Mo at a mean 2.91 Å", "Voronoi_volume_A3": 15.6}, "guest_off_that_site_A": 1.08, "guest_to_neighbours_A": {"Mo": [2.16, 2.32, 2.32, 2.33, 2.33]}, "guest_Voronoi_volume_A3": 14.8, "largest_move_of_the_host_A": 0.09, "guest_Bader_charge_e": -0.79}}, {"form": "interstitial", "r²SCAN": {"nearest_site_of_the_clean_cell_A": 1.76, "guest_to_neighbours_A": {"Mo": [2.03, 2.03, 2.03, 2.03]}, "guest_Voronoi_volume_A3": 11.0, "largest_move_of_the_host_A": 0.28, "guest_Bader_charge_e": -0.82, "above_the_lowest_eV": 0.34}}], "at_the_boundary": [{"form": "interstitial, 0.7 Å from the plane", "such_places_per_nm2": 17.18, "r²SCAN": {"nearest_site_of_the_clean_cell_A": 1.8, "guest_to_neighbours_A": {"Mo": [2.15, 2.21, 2.22, 2.25, 2.28]}, "guest_Voronoi_volume_A3": 12.3, "largest_move_of_the_host_A": 0.49, "guest_Bader_charge_e": -0.81, "segregation_energy_eV": -2.44}}, {"form": "interstitial, 1.8 Å from the plane", "such_places_per_nm2": 8.59, "r²SCAN": {"nearest_site_of_the_clean_cell_A": 1.36, "guest_to_neighbours_A": {"Mo": [2.11, 2.14, 2.21, 2.34, 2.34]}, "guest_Voronoi_volume_A3": 13.1, "largest_move_of_the_host_A": 0.92, "guest_Bader_charge_e": -0.82, "segregation_energy_eV": -2.36}}, {"form": "interstitial, 0.5 Å from the plane", "such_places_per_nm2": 8.59, "r²SCAN": {"nearest_site_of_the_clean_cell_A": 1.7, "guest_to_neighbours_A": {"Mo": [2.1, 2.11, 2.21, 2.29, 2.29]}, "guest_Voronoi_volume_A3": 13.0, "largest_move_of_the_host_A": 0.45, "guest_Bader_charge_e": -0.82, "segregation_energy_eV": -2.24}}, {"form": "interstitial, 3.1 Å from the plane", "such_places_per_nm2": 8.59, "r²SCAN": {"nearest_site_of_the_clean_cell_A": 1.12, "guest_to_neighbours_A": {"Mo": [2.13, 2.18, 2.21, 2.34, 2.35]}, "guest_Voronoi_volume_A3": 13.2, "largest_move_of_the_host_A": 1.15, "guest_Bader_charge_e": -0.82, "segregation_energy_eV": -2.14}}, {"form": "interstitial, 2.0 Å from the plane", "such_places_per_nm2": 17.18, "r²SCAN": {"nearest_site_of_the_clean_cell_A": 1.48, "guest_to_neighbours_A": {"Mo": [2.16, 2.21, 2.21, 2.24, 2.31]}, "guest_Voronoi_volume_A3": 12.4, "largest_move_of_the_host_A": 0.85, "guest_Bader_charge_e": -0.81, "segregation_energy_eV": -2.09}}, {"form": "in place of Mo, 1.4 Å from the plane", "such_places_per_nm2": 8.59, "r²SCAN": {"site_without_the_guest": {"neighbours": "12 Mo at a mean 2.83 Å", "Voronoi_volume_A3": 15.5}, "guest_off_that_site_A": 0.97, "guest_to_neighbours_A": {"Mo": [2.12, 2.2, 2.24, 2.56]}, "guest_Voronoi_volume_A3": 15.6, "largest_move_of_the_host_A": 0.63, "guest_Bader_charge_e": -0.8, "segregation_energy_eV": -1.47}}], "lowest_form": {"segregation_energy_eV": {"r²SCAN": -2.44, "PBEsol": -2.29, "RPBE": -2.09}, "agreement": "The methods agree on the sign. In r²SCAN, PBEsol and RPBE the boundary binds the guest. They span 0.35 eV, or 14% of the largest."}, "cohesion": {"method": "The cell is parted at the weakest cut that was found for the clean boundary (others may be as weak) by 13 Å of vacuum, with a dipole correction, and relaxed. The change in the work of separation is the guest's energy on the faces less that in its lowest form at the boundary (Rice and Wang's measure), so a positive one strengthens it and a negative one embrittles it. This is ideal brittle parting, with no plasticity, and it matters only as far as the guest gathers there. r²SCAN relaxed 3 of the potential's forms on the faces.", "lab_check": "This sort passed its lab check, of the sign of a guest's effect on cohesion in metals. Most of those measurements are loose, and the size of the change is unchecked.", "with_the_guest_in_its_lowest_form_on_or_just_under_either_face": {"form": "added, 1.4 Å beyond the outermost plane of a face", "r²SCAN": {"guest_to_neighbours_A": {"Mo": [2.08, 2.15]}, "largest_move_of_the_host_A": 0.11, "guest_Bader_charge_e": -0.74, "change_in_work_function_eV": 0.16, "segregation_energy_eV": -5.74}, "change_in_work_of_separation_eV_per_guest": {"r²SCAN": -3.3, "PBEsol": -3.4, "RPBE": -3.54}, "at_this_coverage": {"r²SCAN": {"J_m2": -0.57, "percent_of_the_clean_work": -12.4}}, "agreement": "The methods agree on the sign. In r²SCAN, PBEsol and RPBE it lowers the work of separation of the boundary. They span 0.24 eV, or 7% of the largest."}, "with_the_guest_left_where_that_cut_finds_it": "the same form"}, "structure": {"about": "The lowest form at the boundary, relaxed in r²SCAN, in Å, from the guest outwards. The boundary is normal to z.", "cell": [[8.912, 5.225, 0.0], [-8.912, 5.225, 0.0], [0.0, 0.0, 25.967]], "atoms": "F 0.00 0.00 0.00; Mo -0.63 -2.05 -0.04; Mo 1.69 -0.45 -1.36; Mo 1.79 -0.28 1.28; Mo -0.58 1.11 -1.88; Mo -0.53 1.21 1.86; Mo 1.75 2.15 -0.02; Mo -2.80 -0.30 1.24; Mo -2.80 -0.45 -1.32; Mo -0.53 -1.22 3.12; Mo -2.72 2.06 -0.01; Mo -0.56 -1.40 -3.16; Mo -0.52 3.51 0.25; Mo 1.76 -3.17 -0.01; Mo 1.69 2.43 -2.55; Mo 1.69 -2.61 2.49; Mo 1.70 2.61 2.50; Mo 1.67 -2.79 -2.53; Mo 1.69 0.05 -3.85; Mo 1.70 0.22 3.85; Mo -2.84 -3.20 -0.01; Mo 3.95 -1.74 0.29; Mo 3.89 0.93 -1.71; Mo -0.54 -4.08 1.74; Mo 3.92 1.14 1.81; Mo -2.79 2.42 -2.54; Mo -2.75 2.59 2.50; Mo -2.75 -2.63 2.49; Mo -0.55 -4.27 -1.67; Mo -2.77 -2.81 -2.53; Mo -2.76 0.22 3.84; Mo -2.79 0.05 -3.85; Mo -0.56 1.46 -4.50; Mo -0.53 1.65 4.49; Mo -0.55 3.84 -3.15; Mo -0.53 4.02 3.13; Mo 3.94 -1.23 3.15; Mo 3.90 -1.40 -3.14; Mo -5.03 -1.72 0.29; Mo -5.00 0.96 -1.68; Mo -4.97 1.16 1.79; Mo -0.53 -3.58 4.48; Mo 1.70 -2.15 5.16; Mo -0.55 -3.77 -4.48; Mo -0.53 -0.72 5.83; Mo 1.68 -2.34 -5.18; Mo -0.55 -0.92 -5.83; Mo -4.99 -1.22 3.14; Mo -5.00 -1.40 -3.13; Mo 3.91 1.46 -4.47; Mo 1.69 2.89 -5.18; Mo 3.93 1.64 4.48; Mo -2.76 -2.15 5.16; Mo 1.70 3.08 5.17; Mo 6.15 -0.32 1.23; Mo 6.13 -0.48 -1.32; Mo -2.77 -2.34 -5.17; Mo -2.78 2.89 -5.18; Mo -2.75 3.08 5.17; Mo 1.69 0.51 -6.51; Mo 1.70 0.71 6.51; Mo -5.01 1.46 -4.47; Mo -4.99 1.64 4.48; Mo 3.93 -0.72 5.84; Mo 3.91 -0.92 -5.83; Mo -2.78 0.51 -6.51; Mo -2.76 0.71 6.50; Mo 6.14 0.05 -3.83; Mo 6.16 0.22 3.83; Mo -0.55 4.31 -5.84; Mo -7.21 -0.28 1.23; Mo -7.24 -0.45 -1.33; Mo -0.53 4.51 5.83; Mo -0.54 1.93 -7.18; Mo -0.53 2.14 7.18; Mo -4.99 -0.72 5.83; Mo -5.00 -0.92 -5.83; Mo -0.53 -3.09 7.18; Mo -0.55 -3.29 -7.18; Mo -7.22 0.23 3.83; Mo 1.69 -1.66 7.83; Mo -7.23 0.06 -3.83; Mo 1.68 -1.87 -7.85; Mo 3.91 1.93 -7.18; Mo 3.93 2.14 7.18; Mo -2.76 -1.66 7.83; Mo -2.77 -1.87 -7.84; Mo -0.53 -0.23 8.53; Mo -0.54 -0.44 -8.53; Mo 1.68 3.36 -7.85; Mo 1.69 3.57 7.83; Mo -5.00 1.93 -7.18; Mo 6.14 0.51 -6.50; Mo -2.77 3.35 -7.85; Mo 6.15 0.71 6.50; Mo -4.99 2.14 7.18; Mo -2.76 3.56 7.83; Mo 1.69 0.97 -9.17; Mo 3.92 -0.45 -8.53; Mo 3.92 -0.23 8.54; Mo 1.69 1.18 9.17; Mo -2.77 0.97 -9.17; Mo -2.76 1.18 9.17; Mo -7.21 0.71 6.50; Mo -7.23 0.51 -6.51; Mo -0.54 4.78 -8.53; Mo -4.99 -0.23 8.53; Mo -5.00 -0.44 -8.52; Mo 1.69 -4.04 9.17; Mo -0.54 2.41 -9.88; Mo -0.54 -2.59 9.86; Mo -0.54 2.63 9.86; Mo -0.54 -2.82 -9.88; Mo 1.69 -1.16 10.44; Mo 1.69 -1.41 -10.51; Mo -2.76 -1.16 10.44; Mo 3.91 2.41 -9.88; Mo 3.92 -2.59 9.86; Mo 3.92 2.63 9.86; Mo -2.77 -1.41 -10.51; Mo 3.91 -2.82 -9.88; Mo 6.14 0.98 -9.17; Mo 6.15 1.18 9.17; Mo -0.54 0.03 -11.21; Mo 1.69 3.81 -10.51; Mo 1.69 4.07 10.44; Mo -0.54 0.29 11.35; Mo -7.23 0.98 -9.17; Mo 3.92 0.03 -11.21; Mo 1.69 1.70 11.66; Mo 8.38 -0.23 8.53; Mo 1.69 1.45 -11.79; Mo 3.92 0.29 11.35; Mo -2.76 1.70 11.66; Mo 6.15 -1.16 10.44; Mo -2.76 1.45 -11.79; Mo 6.14 -1.41 -10.51; Mo -5.00 0.03 -11.21; Mo 1.69 -3.52 11.66; Mo -4.99 0.29 11.35; Mo -2.76 -3.52 11.66; Mo 1.69 -3.77 -11.79; Mo -0.54 -2.32 -12.70; Mo -0.54 2.90 -12.70; Mo 1.69 -0.91 12.96; Mo -2.76 -0.91 12.96; Mo 6.15 1.45 -11.79; Mo 3.92 -2.32 -12.70; Mo 3.92 2.90 -12.70; Mo 8.37 0.03 -11.21; Mo 8.38 0.29 11.35; Mo 6.15 -0.91 12.96; Mo -7.22 -0.91 12.96"}, "run_times": ["relaxations with the learned potential PET-MAD, which propose the guest's sites, 3 runs (128 to 152 atoms): 80 to 284 s each on 16 vCPUs (AMD EPYC).", "r²SCAN relaxation, 3 runs (128 to 129 atoms): 215 to 326 s each on 8 vCPUs (AMD EPYC).", "r²SCAN relaxation, in which at least one calculation stopped for want of memory: 594 s on 8 vCPUs (AMD EPYC).", "r²SCAN relaxation, 20 runs (129 to 153 atoms): 245 to 987 s each on 16 vCPUs (AMD EPYC, Intel Xeon).", "r²SCAN single point, with a search for lower electronic states, in the DFT code, 4 runs (128 to 152 atoms): 343 to 1,986 s each on 16 vCPUs (AMD EPYC).", "PBEsol stresses of the perfect crystal, for its lattice, in the DFT code (1 atoms): 5 s on 16 vCPUs (AMD EPYC).", "PBEsol single point, with a search for lower electronic states, in the DFT code, 6 runs (128 to 153 atoms): 26 to 37 s each on one H200.", "RPBE stresses of the perfect crystal, for its lattice, in the DFT code (1 atoms): 4 s on 16 vCPUs (AMD EPYC).", "RPBE single point, with a search for lower electronic states, in the DFT code, 6 runs (128 to 153 atoms): 18 to 44 s each on one H200.", "r²SCAN relaxation, 6 runs (152 to 153 atoms): 15 to 24 s each on one H200.", "r²SCAN single point, with a search for lower electronic states, in the DFT code, 9 runs (152 to 153 atoms): 44 to 79 s each on one H200."]}